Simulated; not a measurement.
{"material": "Fm-3m CoSi₂(110) on F-43m InAs(110)", "family": "metals on semiconductors and insulators", "design": {"substrate": "InAs", "film": "CoSi2", "fit": 1}, "method": "One abrupt interface between two stoichiometric slabs in vacuum, at 0 K, with the film strained to the substrate. Indices are on the axes of each space group's standard setting. Each crystal was relaxed beforehand in r²SCAN+rVV10 in VASP. The learned potential PET-MAD ranked its faces and endings, and with D3 chose the arrangement, and but for magnetic metals and some other magnets set the film's thinning and inner displacements and each slab's far face, which DFT holds as they are. r²SCAN+rVV10 in our DFT code (PAW, 480 eV, dipole correction) relaxed up to 6 Å on each side of the interface, and the same atoms of each slab alone, for up to three pairs of endings. The values are those of the pair with the highest work of separation less the cost of its two cuts, which is the potential's less what the bare slabs gain in DFT. Band edges are those of the unstrained bulk crystals in HSE06, plus any spin–orbit shift from r²SCAN in VASP, lined up by the atoms' potentials in each slab's middle, and followed to the interface along any field there.", "check_against_measurements": {"summary": "The barriers were compared with published measurements on 249 pairs, whatever face was measured and with a pair's two barriers related by its measured gap, and were 0.45 eV off for electrons and 0.53 for holes (root mean square), with the largest misses on wide gaps. Their differences between two substrates under one metal beat predicting none, though for electrons only narrowly without the gaps of over 5 eV, but those between two metals on one substrate didn't: they were 0.44 eV off against 0.38, though 70% of those measured at 0.2 eV or more had the right sign. The works were compared with those of 62 pairs, mostly from liquid drops on ceramics or glass and then raised by 28% (the median by which the solid metals' calculated surface energies exceed their liquids' measured surface tensions), and were 0.76 J/m² too high on average, most of all on nitrides, SiC and diamond, and their differences were worse than predicting none (1.04 against 0.54 J/m²). The dipole is unchecked. Where two metals' barriers were calculated to differ by 0.65 eV or more, the measured difference was typically a third of that, so a ranking of metals is the calculation's, and may not hold in real contacts. The 25 electron barriers that were calculated at 0.6 eV or less, with 1.5 eV or more for holes, were 0.5 eV too low on average. About a fifth of the library was added after this comparison: most of its magnets, ordered alloys and semimetals, every crystal of over 24 atoms, and those with Pr, Nd or a noble gas. Eleven electron barriers with those metals, seven of them Cr's, were then 0.77 eV off, or 0.43 without Cr on BN, which was 2.2 eV too low. Three more were stopped unfinished.", "properties": {"electron barrier": {"bar": "missed, with an error in a change of substrate of 0.63 eV, against a bar of 0.40 and 1.31 for predicting no change", "least_change_taken_as_resolved": "0.65 eV"}, "hole barrier": {"bar": "missed, with an error in a change of substrate of 0.80 eV, against a bar of 0.40 and 1.71 for predicting no change", "least_change_taken_as_resolved": "0.8 eV"}}, "failed": {"a barrier's change between two metals on one substrate": "an error of 0.44 eV, against a bar of 0.40 and 0.38 for predicting no change", "work of separation": "an error in a change of 1.04 J/m², against a bar of 0.45 and 0.54 for predicting no change"}}, "known_limit": "Against measurements of liquid metals on crystals with a gap, this method's works of separation did worse than predicting no change. They are those of ideal, clean faces, and can be many times the measured ones, above all on diamond, SiC and nitrides. Our DFT code often warns that a k-mesh, which is shifted off Γ, lacks the crystal's symmetry. For 107 bulk crystals with that warning, the HSE06 gaps were within 0.1 eV of VASP's. Its effect on the slabs is untested.", "warnings": ["Nothing tests how far the two crystals would react in time, or whether this interface could be grown. Other faces, endings or oxygen contents can give very different values."], "caution": "Some of these results are doubtful; see the notes after them.", "substrate": {"formula": "InAs", "space_group": "F-43m", "lattice_lengths_A": [6.088, 6.088, 6.088], "face": "(110)", "cells_in_the_ending": 1, "outer_planes_before_relaxing": "InAs, InAs at 2.2 Å", "on_the_relaxed_bare_face": "each element's outermost atom lies at a depth of 0.0 Å for As and 0.7 Å for In", "hse06_gap_eV": 0.29, "r2scan_rvv10_gap_without_spin_orbit_coupling_eV": 0.12, "spin_orbit_coupling_included": true, "bare_ionisation_energy_eV": 5.13, "bare_electron_affinity_eV": 4.84}, "film": {"formula": "CoSi2", "space_group": "Fm-3m", "lattice_lengths_A": [5.308, 5.308, 5.308], "face": "(110)", "cells_in_the_ending": 1, "outer_planes_before_relaxing": "CoSi₂, CoSi₂ at 1.9 Å", "on_the_relaxed_bare_face": "each element's outermost atom lies at a depth of 0.0 Å for Co and 0.1 Å for Si", "note": "The lattice lengths are the unstrained crystal's, and the bare levels the strained film's.", "bare_work_function_eV": 5.02}, "fit": "4 cells of CoSi₂(110) on 3 of InAs(110), with [1-10] along [1-1-2], in 78.6 Å² and 150 atoms; the film is strained by −0.7% and −0.7% in the plane and +0.6% along its normal", "values": {"electron_barrier_eV": -0.28, "hole_barrier_eV": 0.58, "work_of_separation_J_per_m2": 1.34, "shortest_distance_across_A": 2.37, "interface_dipole_eV": 0.47}, "standard_errors": {"electron_barrier_eV": 0.28, "hole_barrier_eV": 0.28, "interface_dipole_eV": 0.28}, "definitions": {"electron_barrier_eV": "The substrate's conduction edge less the Fermi level.", "hole_barrier_eV": "The Fermi level less the substrate's valence edge.", "work_of_separation_J_per_m2": "The energy to part the interface into two relaxed slabs, with the film still strained.", "shortest_distance_across_A": "The shortest distance between an atom of the substrate and one of the film.", "interface_dipole_eV": "How far joining raises the film's levels against the substrate's, from where a common vacuum level puts them.", "standard_errors": "Rough allowances for tied endings, a field in a slab, charge in r²SCAN's bands or a semimetal's gap on the k-mesh. They aren't statistical, and leave out the method's own error."}, "search": ["the learned potential PET-MAD, with D3's dispersion, relaxed 32 placings, and has a work of separation of 1.40 J/m² for this one", "InAs ends, before relaxing and in one cell of its face, in InAs, InAs at 2.2 Å", "CoSi₂ ends, before relaxing and in one cell of its face, in CoSi₂, CoSi₂ at 1.9 Å"], "other_endings": [], "bonding": "shortest distance across 2.37 Å (Co–As, the film's atom first); contacts within 1.17 times their covalent radii and 0.7 Å of both atoms' shortest: Co–As 2.5 per nm² at 2.37–2.41 Å, Si–As 3.8 per nm² at 2.55–2.60 Å, Co–In 3.8 per nm² at 2.56–2.94 Å, Si–In 5.1 per nm² at 2.63–2.95 Å", "structure": {"cell_A": [[4.305, 6.088, 0.0], [-8.609, 6.088, 0.0], [0.0, 0.0, 50.4]], "symbols": "In As In As In As In As In As In As In As In As In As In As In As In As In As In As In As In As In As In As In As In As In As In As In As In As In As In As In As In As In As In As In As In As In As Co Si Si Co Si Si Co Si Si Co Si Si Co Si Si Co Si Si Co Si Si Co Si Si Co Si Si Co Si Si Co Si Si Co Si Si Co Si Si Co Si Si Co Si Si Co Si Si Co Si Si Co Si Si Co Si Si Co Si Si Co Si Si Co Si Si Co Si Si Co Si Si Co Si Si Co Si Si Co Si Si Co Si Si", "substrate_atoms": 66, "positions_from_the_learned_potential_A": [[-4.3, 6.52, 8.32], [-2.15, 7.81, 7.59], [-2.14, 9.12, 9.9], [-4.3, 10.64, 10.02], [-4.3, 6.11, 12.17], [-2.15, 7.64, 12.11], [-2.15, 9.13, 14.29], [-4.3, 10.65, 14.29], [-4.3, 6.09, 16.44], [-2.15, 7.61, 16.44], [-2.15, 9.13, 18.59], [-4.3, 4.57, 18.59], [-4.3, 6.09, 20.75], [-2.15, 7.61, 20.75], [-2.15, 9.13, 22.9], [-4.3, 10.65, 22.9], [-4.35, 6.14, 24.96], [-2.18, 7.59, 25.05], [-2.22, 8.97, 27.28], [-4.24, 10.67, 27.21], [-4.4, 5.64, 29.17], [-2.27, 7.37, 29.41], [0.0, 0.43, 8.32], [-6.45, 7.81, 7.59], [-6.45, 9.12, 9.9], [0.01, 4.55, 10.02], [0.0, 0.02, 12.17], [-6.45, 7.64, 12.11], [-6.46, 9.13, 14.29], [0.0, 4.57, 14.29], [-4.3, 12.18, 16.44], [-6.46, 7.61, 16.44], [2.15, 3.04, 18.59], [-4.3, 10.65, 18.59], [0.0, 0.0, 20.75], [-6.46, 7.61, 20.75], [2.15, 3.04, 22.9], [0.0, 4.57, 22.9], [-8.58, 6.1, 25.04], [-6.47, 7.67, 25.11], [2.18, 3.16, 27.25], [0.03, 4.64, 27.17], [-8.52, 6.11, 29.33], [-6.38, 7.69, 29.42], [0.0, 6.52, 8.32], [-2.15, 1.72, 7.59], [-2.14, 3.03, 9.9], [-4.3, 4.55, 10.02], [0.0, 6.11, 12.17], [-2.15, 1.55, 12.11], [-2.15, 3.04, 14.29], [-4.3, 4.57, 14.29], [-0.0, 6.09, 16.44], [2.15, 7.61, 16.44], [-2.15, 3.04, 18.59], [-0.0, 4.57, 18.59], [0.0, 6.09, 20.75], [2.15, 7.61, 20.75], [-2.15, 3.04, 22.9], [-4.3, 4.57, 22.9], [0.01, 6.14, 25.0], [-2.12, 1.53, 25.07], [-2.13, 3.16, 27.14], [-4.4, 4.4, 26.93], [0.01, 5.96, 29.43], [-2.09, 1.71, 29.34], [-3.06, 8.05, 42.81], [-0.91, 8.82, 42.75], [1.26, 7.29, 42.75], [0.17, 8.05, 40.9], [0.19, 5.76, 40.95], [-1.99, 7.3, 40.95], [-3.06, 8.05, 39.07], [-0.9, 8.81, 39.03], [1.25, 7.29, 39.03], [0.17, 8.05, 37.17], [0.18, 5.76, 37.17], [-1.99, 7.3, 37.17], [-3.05, 8.04, 35.29], [-0.89, 8.8, 35.29], [1.24, 7.3, 35.29], [0.18, 8.05, 33.36], [0.16, 5.74, 33.45], [-1.99, 7.31, 33.42], [-3.01, 8.07, 31.54], [-0.94, 8.91, 31.6], [1.28, 7.24, 31.62], [1.25, 5.01, 42.81], [3.39, 5.78, 42.75], [-3.04, 10.33, 42.75], [-4.13, 11.1, 40.9], [-4.12, 8.8, 40.95], [2.31, 4.26, 40.95], [1.25, 5.0, 39.07], [3.41, 5.76, 39.03], [-3.06, 10.34, 39.03], [-4.13, 11.1, 37.17], [-4.12, 8.81, 37.17], [2.32, 4.25, 37.17], [1.24, 5.01, 35.31], [3.39, 5.77, 35.33], [-3.05, 10.33, 35.32], [-4.14, 11.1, 33.48], [-4.11, 8.82, 33.4], [2.31, 4.23, 33.44], [1.19, 5.0, 31.6], [3.34, 5.71, 31.71], [-3.06, 10.37, 31.58], [-5.21, 5.01, 42.81], [-3.07, 5.78, 42.75], [-0.89, 4.24, 42.75], [-1.98, 5.01, 40.9], [-1.97, 2.72, 40.95], [-4.15, 4.26, 40.95], [-5.21, 5.0, 39.07], [-3.05, 5.76, 39.03], [-0.91, 4.25, 39.03], [-1.98, 5.01, 37.17], [-1.97, 2.72, 37.17], [-4.14, 4.25, 37.17], [-5.21, 5.01, 35.3], [-3.05, 5.76, 35.31], [-0.91, 4.24, 35.32], [-1.98, 4.99, 33.43], [-1.95, 2.71, 33.4], [-4.15, 4.26, 33.43], [-5.18, 5.02, 31.54], [-3.08, 5.78, 31.66], [-0.91, 4.23, 31.56], [-0.9, 1.96, 42.81], [1.24, 2.73, 42.75], [-5.2, 7.29, 42.75], [-6.29, 8.05, 40.9], [-6.27, 5.76, 40.95], [0.16, 1.21, 40.95], [-0.91, 1.96, 39.07], [1.25, 2.72, 39.03], [-5.21, 7.29, 39.03], [-6.28, 8.05, 37.17], [-6.28, 5.76, 37.17], [0.17, 1.21, 37.17], [-0.91, 1.96, 35.27], [1.25, 2.71, 35.3], [-5.22, 7.3, 35.28], [-6.3, 8.05, 33.38], [-6.28, 5.76, 33.4], [0.15, 1.22, 33.36], [-0.94, 1.97, 31.45], [1.23, 2.74, 31.54], [-5.16, 7.32, 31.61]], "relaxed_positions_A": [[-4.3, 6.52, 8.32], [-2.15, 7.81, 7.59], [-2.14, 9.12, 9.9], [-4.3, 10.64, 10.02], [-4.3, 6.11, 12.17], [-2.15, 7.64, 12.11], [-2.15, 9.13, 14.29], [-4.3, 10.65, 14.29], [-4.3, 6.09, 16.44], [-2.15, 7.61, 16.44], [-2.15, 9.13, 18.59], [-4.3, 4.57, 18.59], [-4.3, 6.09, 20.75], [-2.15, 7.61, 20.75], [-2.15, 9.13, 22.9], [-4.3, 10.65, 22.9], [-4.36, 6.15, 24.97], [-2.19, 7.6, 25.06], [-2.25, 8.97, 27.32], [-4.24, 10.71, 27.23], [-4.43, 5.62, 29.18], [-2.25, 7.34, 29.42], [0.0, 0.43, 8.32], [-6.45, 7.81, 7.59], [-6.45, 9.12, 9.9], [0.01, 4.55, 10.02], [0.0, 0.02, 12.17], [-6.45, 7.64, 12.11], [-6.46, 9.13, 14.29], [0.0, 4.57, 14.29], [-4.3, 12.18, 16.44], [-6.46, 7.61, 16.44], [2.15, 3.04, 18.59], [-4.3, 10.65, 18.59], [0.0, 0.0, 20.75], [-6.46, 7.61, 20.75], [2.15, 3.04, 22.9], [0.0, 4.57, 22.9], [-8.58, 6.1, 25.05], [-6.47, 7.69, 25.1], [2.19, 3.18, 27.24], [0.04, 4.66, 27.15], [-8.56, 6.21, 29.34], [-6.37, 7.72, 29.4], [0.0, 6.52, 8.32], [-2.15, 1.72, 7.59], [-2.14, 3.03, 9.9], [-4.3, 4.55, 10.02], [0.0, 6.11, 12.17], [-2.15, 1.55, 12.11], [-2.15, 3.04, 14.29], [-4.3, 4.57, 14.29], [0.0, 6.09, 16.44], [2.15, 7.61, 16.44], [-2.15, 3.04, 18.59], [0.0, 4.57, 18.59], [0.0, 6.09, 20.75], [2.15, 7.61, 20.75], [-2.15, 3.04, 22.9], [-4.3, 4.57, 22.9], [0.01, 6.16, 25.0], [-2.12, 1.55, 25.07], [-2.13, 3.21, 27.13], [-4.43, 4.41, 26.92], [0.06, 5.96, 29.43], [-2.14, 1.8, 29.35], [-3.05, 8.02, 42.84], [-0.91, 8.79, 42.78], [1.27, 7.26, 42.77], [0.18, 8.02, 40.93], [0.19, 5.73, 40.98], [-1.99, 7.27, 40.98], [-3.05, 8.02, 39.1], [-0.89, 8.78, 39.06], [1.25, 7.26, 39.06], [0.18, 8.03, 37.2], [0.19, 5.74, 37.2], [-1.98, 7.27, 37.2], [-3.04, 8.01, 35.31], [-0.89, 8.78, 35.3], [1.25, 7.27, 35.3], [0.19, 8.02, 33.35], [0.18, 5.71, 33.47], [-1.98, 7.29, 33.45], [-3.01, 8.05, 31.55], [-0.94, 8.88, 31.62], [1.3, 7.2, 31.65], [1.25, 4.98, 42.84], [3.4, 5.75, 42.78], [-3.04, 10.3, 42.77], [-4.13, 11.07, 40.93], [-4.11, 8.78, 40.98], [2.32, 4.23, 40.98], [1.25, 4.98, 39.1], [3.41, 5.74, 39.06], [-3.05, 10.31, 39.06], [-4.13, 11.07, 37.2], [-4.12, 8.78, 37.2], [2.32, 4.23, 37.2], [1.24, 4.99, 35.32], [3.39, 5.75, 35.35], [-3.04, 10.3, 35.34], [-4.14, 11.07, 33.5], [-4.11, 8.79, 33.44], [2.3, 4.21, 33.46], [1.2, 4.97, 31.57], [3.35, 5.65, 31.7], [-3.05, 10.35, 31.62], [-5.2, 4.98, 42.84], [-3.06, 5.75, 42.78], [-0.89, 4.21, 42.77], [-1.98, 4.98, 40.93], [-1.96, 2.69, 40.98], [-4.14, 4.23, 40.98], [-5.2, 4.98, 39.1], [-3.05, 5.74, 39.06], [-0.9, 4.22, 39.06], [-1.97, 4.98, 37.2], [-1.97, 2.69, 37.2], [-4.13, 4.23, 37.2], [-5.19, 4.98, 35.32], [-3.04, 5.74, 35.3], [-0.91, 4.22, 35.31], [-1.97, 4.96, 33.37], [-1.94, 2.67, 33.41], [-4.15, 4.23, 33.46], [-5.18, 5.0, 31.55], [-3.13, 5.79, 31.69], [-0.85, 4.16, 31.58], [-0.9, 1.94, 42.84], [1.24, 2.71, 42.78], [-5.19, 7.26, 42.77], [-6.28, 8.02, 40.93], [-6.27, 5.73, 40.98], [0.16, 1.19, 40.98], [-0.9, 1.93, 39.1], [1.26, 2.69, 39.06], [-5.21, 7.26, 39.06], [-6.28, 8.03, 37.2], [-6.27, 5.74, 37.2], [0.17, 1.18, 37.2], [-0.91, 1.95, 35.29], [1.25, 2.69, 35.32], [-5.21, 7.27, 35.31], [-6.3, 8.03, 33.4], [-6.28, 5.73, 33.43], [0.15, 1.19, 33.38], [-0.94, 1.94, 31.43], [1.24, 2.71, 31.55], [-5.16, 7.3, 31.64]], "largest_force_eV_per_A": 0.043}, "notes_on_the_results": {"warnings": ["r²SCAN all but closes InAs's gap, so its edges are less sure.", "The Fermi level has reached r²SCAN's own conduction band, whose carriers hold it back, so the barriers are less sure. The edges are read just behind the relaxed atoms.", "A negative barrier's size isn't reliable, since the edges were corrected after the charge had settled, and the k-mesh misses the band's extremum. It means that there is little or no barrier, and that the other is about the gap."]}, "run_times": ["structure search with the learned potential PET-MAD and D3 (150 atoms): 244 s on 16 vCPUs (AMD EPYC).", "r²SCAN+rVV10 potentials and edges of a bulk crystal in our DFT code (2 atoms): 4 s on 16 vCPUs (AMD EPYC).", "HSE06 band edges of a bulk crystal in our DFT code (2 atoms): 6 s on 16 vCPUs (AMD EPYC).", "r²SCAN+rVV10 relaxation of a slab in our DFT code, 3 runs (66 to 150 atoms): 75 to 475 s each on 16 vCPUs (AMD EPYC).", "r²SCAN+rVV10 single point of a slab in our DFT code, 3 runs (66 to 150 atoms): 60 to 621 s each on 16 vCPUs (AMD EPYC, Intel Xeon)."]}